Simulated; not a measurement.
{"formula": "WSe6AtCl6", "space_group": "P-1", "property": "orbital make-up of the electronic states", "method": {"name": "r²SCAN+rVV10, with Löwdin's projections of the states", "program": "our DFT code", "known_error": "In our tests on 61 crystals, our DFT code and VASP agreed within 0.05 eV on a centre and 1 point on a share nine times in ten, but another choice of orbitals often changes a share by 10 to 60% of itself, and typically moves a centre by 0.1 eV, or by 0.3 for an early metal's d and 0.7 for a metal's p."}, "notes": ["Our DFT code projects the states on free atoms' orbitals, made orthogonal by Löwdin's method, and our own script averages over energy, so counts and shares are approximate.", "A shell's centre is the mean energy of the middle 80% of its filled states, over all its element's atoms, and its marks are the means around their 10% and 90% points. Its count includes its share of the bonds, so a formally empty shell has one too.", "Energies are from the valence-band top, and states are counted down to −17 eV. A shell may have gaps between its marks, so its centre is a mean and needn't be a level. Weight in a distant band can pull a mark far out, and the centre too.", "The shares of the highest filled and the lowest empty state are means over any states that are degenerate with them. Those within 0.3 eV can differ, since a flatter band nearby can outweigh that state.", "The rest of the states lies in shells that aren't named, such as most elements' outer s, or in no orbital, as between the atoms. Most metals' empty p shells aren't projected on, so their neighbours' counts and shares take in part of that weight.", "These states are calculated without spin–orbit coupling, which would split At 6p, Se 4p and W 5d.", "The remaining notes are on the crystal's structure and ground state.", "Nearly all the compounds of At from which the hull is built are copies of like elements' compounds, so a missing competing phase is likelier than usual.", "Spin–orbit coupling, left out unless a result names it, is strong in At. In our r²SCAN tests it raised four astatides' formation energies by 0.2 eV per At atom, lowered KAtF₄'s by as much, and narrowed the astatides' gaps by up to 0.9 eV.", "Without a U, the gap in r²SCAN+rVV10 of a compound with moments on an open d shell can be several times too narrow.", "The magnetic orders were compared without spin–orbit coupling, which is strong on W, and can change which is lowest.", "r²SCAN+rVV10 can choose the wrong magnetic order, or give one to a crystal that really has none."], "caution": "The crystal's structure or ground state is in some doubt; see the notes after the results.", "values": {"filled_shells": {"W 5d": {"electrons_per_atom": 4.2, "centre_eV": null, "lower_mark_eV": null, "upper_mark_eV": -0.6}, "Se 4p": {"electrons_per_atom": 4.0, "centre_eV": -3.62, "lower_mark_eV": null, "upper_mark_eV": -1.1}, "At 6p": {"electrons_per_atom": 4.8, "centre_eV": -2.2, "lower_mark_eV": -5.3, "upper_mark_eV": -1.1}, "Cl 3p": {"electrons_per_atom": 5.3, "centre_eV": -3.53, "lower_mark_eV": -5.6, "upper_mark_eV": -2.1}}, "shares_within_0.3_eV_of_the_valence_band_top_percent": {"W 5d": 55, "Cl 3p": 34, "Se 4p": 8, "At 6p": 1, "the rest": 3}, "shares_within_0.3_eV_of_the_conduction_band_bottom_percent": {"W 5d": 60, "Cl 3p": 31, "Se 4p": 5, "At 6p": 1, "the rest": 3}, "shares_of_the_highest_filled_state_percent": {"W 5d": 54, "Cl 3p": 35, "Se 4p": 7, "the rest": 3}, "shares_of_the_lowest_empty_state_percent": {"W 5d": 63, "Cl 3p": 28, "Se 4p": 5, "At 6p": 1, "the rest": 3}}, "structure": {"cell": {"a": 6.729, "b": 7.36, "c": 7.989, "alpha": 92.31, "beta": 98.04, "gamma": 95.32}, "sites": [["W", "1a", 0, 0, 0], ["Se", "2i", 0.3577, 0.7249, 0.6244], ["Se", "2i", 0.4346, 0.4835, 0.2264], ["Se", "2i", 0.4746, 0.243, 0.6218], ["At", "1g", 0, 0.5, 0.5], ["Cl", "2i", 0.0831, 0.0121, 0.2937], ["Cl", "2i", 0.1246, 0.7169, 0.9825], ["Cl", "2i", 0.3185, 0.1429, 0.9738]], "relaxed_in": "r²SCAN+rVV10", "starting_structure": "a guess, made by putting other elements into another crystal's structure, with its cell estimated from like compounds, by learned potentials and a fit to DFT's volumes"}, "ground_state": {"method": "r²SCAN+rVV10", "program": "our DFT code", "energy_above_hull_meV_per_atom": 3, "magnetic_order": "antiferromagnetic", "kind_of_order_is_decided_in_this_method": false}, "notes_on_the_results": {"notes": ["Part of W 5d lies far down, among the s bands, which pull its lower mark down to −11.1 eV, and can pull its centre too, which comes out at −4.76 eV, so neither is given as a value.", "Part of Se 4p lies far down, among the s bands, which pull its lower mark down to −8.1 eV, so that isn't given as a value.", "The remaining notes are on the crystal's structure and ground state.", "The magnetic order is undecided, since the lowest states are too close to rank with confidence.", "The gap depends on the order: in r²SCAN+rVV10 and on the same k-points, another state, with a net moment of 1.0 μB per formula unit, has a gap that is 0.08 eV narrower.", "The ground state's band edges weren't searched for again with spin–orbit coupling, so its gap with that may be too wide."]}, "run_times": {"this_property": ["Our DFT code, r²SCAN+rVV10 single point with density of states (28 atoms, 60 k-points, 288-point k-mesh for the density of states, spin-polarised): 12 min on 16 vCPUs (Intel Xeon)."]}}